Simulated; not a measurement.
{"material": "Pa-3 PtAs₂(110) on Pmc2₁ ScAlN₂(010) [wurtzite (10-10)]", "family": "junctions of semiconductors and insulators", "design": {"substrate": "ScAlN2", "film": "PtAs2", "fit": 1}, "method": "One abrupt interface between two stoichiometric slabs in vacuum, at 0 K, with the film strained to the substrate. Indices are on the axes of each space group's standard setting. Each crystal was relaxed beforehand in r²SCAN+rVV10 in VASP. The learned potential PET-MAD ranked its faces and endings, and with D3 chose the arrangement, and but for magnetic metals and some other magnets set the film's thinning and inner displacements and each slab's far face, which DFT holds as they are. r²SCAN+rVV10 in our DFT code (PAW, 480 eV, dipole correction) relaxed up to 6 Å on each side of the interface, and the same atoms of each slab alone, for up to three pairs of endings. The values are those of the pair with the highest work of separation less the cost of its two cuts, which is the potential's less what the bare slabs gain in DFT. Band edges are those of the unstrained bulk crystals in HSE06, plus any spin–orbit shift, lined up by the atoms' potentials in each slab's middle, and followed to the interface along any field there. The spin–orbit shifts of PtAs₂ are from r²SCAN in VASP.", "check_against_measurements": {"summary": "The valence offsets were compared with published measurements on 103 pairs, whatever face was measured, and the conduction offsets on 40, many of them derived from measured gaps. They were 0.91 and 0.93 eV off (root mean square). Half of the valence offsets were within 0.38 eV, but 19 missed by over 1 eV, and the worst by 3.9 eV. Sorted afterwards, those with a face that is said to be made neutral by a partly filled plane, or with a warning of a field, did no better than predicting no change, and those with a gap of over 6 eV were about 1.2 eV off. The work and the dipole are unchecked. About a fifth of the library was added after this comparison: most of its magnets, ordered alloys and semimetals, every crystal of over 24 atoms, and those with Pr, Nd or a noble gas.", "properties": {"valence offset": {"bar": "missed, with a mean error in a change of 0.92 eV, against a bar of 0.35 and 1.76 for predicting no change", "least_change_taken_as_resolved": "0.95 eV"}, "conduction offset": {"bar": "missed, with a mean error in a change of 0.70 eV, against a bar of 0.35 and 1.42 for predicting no change", "least_change_taken_as_resolved": "0.95 eV"}}}, "warnings": ["Under this face, ScAlN₂'s ordered cell has planes with unlike shares of Sc and Al, where a random alloy's are alike. So its bare levels and the values belong to this ordering and ending, and needn't be the alloy's.", "ScAlN₂ is a small ordered cell, which stands for a crystal whose mixed atoms are usually disordered. Its gap and band edges may differ from a random one's by a few tenths of an eV.", "Nothing tests how far the two crystals would react in time, or whether this interface could be grown. Other faces, endings or oxygen contents can give very different values."], "caution": "Some of these results are doubtful; see the notes after them.", "substrate": {"formula": "ScAlN2", "space_group": "Pmc2_1", "lattice_lengths_A": [3.322, 5.916, 4.934], "face": "(010)", "cells_in_the_ending": 1, "outer_planes_before_relaxing": "ScN, AlN at 1.0 Å, AlN at 2.8 Å", "on_the_relaxed_bare_face": "each element's outermost atom lies at a depth of 0.0 Å for Sc, 0.0 Å for N and 0.9 Å for Al", "hse06_gap_eV": 4.21, "r2scan_rvv10_gap_without_spin_orbit_coupling_eV": 3.37, "spin_orbit_coupling_included": false, "bare_ionisation_energy_eV": 4.51, "bare_electron_affinity_eV": 0.3}, "film": {"formula": "PtAs2", "space_group": "Pa-3", "lattice_lengths_A": [5.996, 5.996, 5.996], "face": "(110)", "cells_in_the_ending": 1, "outer_planes_before_relaxing": "As, Pt₂As₂ at 1.0 Å, As₂ at 2.0 Å (the cut goes through a plane of As₂, and leaves it partly filled, with As)", "on_the_relaxed_bare_face": "each element's outermost atom lies at a depth of 0.0 Å for As and 1.2 Å for Pt", "note": "The lattice lengths are the unstrained crystal's, and the bare levels the strained film's.", "hse06_gap_eV": 0.64, "r2scan_rvv10_gap_without_spin_orbit_coupling_eV": 0.44, "spin_orbit_coupling_included": true, "bare_ionisation_energy_eV": 5.26, "bare_electron_affinity_eV": 4.62}, "fit": "1 cell of PtAs₂(110) on 3 of ScAlN₂(010), with [001] along [10-1], in 49.2 Å² and 162 atoms; the film is strained by +0.8% and −4.0% in the plane and +1.5% along its normal", "values": {"valence_offset_eV": 2.03, "conduction_offset_eV": -1.54, "work_of_separation_J_per_m2": 1.72, "shortest_distance_across_A": 1.84, "interface_dipole_eV": 2.78, "alignment": "straddling (type I), with the lower conduction edge in PtAs₂ and the higher valence edge in PtAs₂"}, "standard_errors": {}, "definitions": {"valence_offset_eV": "The film's valence edge less the substrate's.", "conduction_offset_eV": "The film's conduction edge less the substrate's.", "work_of_separation_J_per_m2": "The energy to part the interface into two relaxed slabs, with the film still strained.", "shortest_distance_across_A": "The shortest distance between an atom of the substrate and one of the film.", "interface_dipole_eV": "How far joining raises the film's levels against the substrate's, from where a common vacuum level puts them."}, "search": ["the learned potential PET-MAD, with D3's dispersion, relaxed 32 placings, and has a work of separation of 2.02 J/m² for this one", "ScAlN₂ ends, before relaxing and in one cell of its face, in ScN, AlN at 1.0 Å, AlN at 2.8 Å", "PtAs₂ ends, before relaxing and in one cell of its face, in As, Pt₂As₂ at 1.0 Å, As₂ at 2.0 Å (the cut goes through a plane of As₂, and leaves it partly filled, with As)", "ScAlN₂'s indices are on its ordered cell's axes, and its (010) is the (10-10) face of its parent wurtzite"], "other_endings": [], "bonding": "shortest distance across 1.84 Å (As–N, the film's atom first); contacts within 1.17 times their covalent radii and 0.7 Å of both atoms' shortest: As–N 4.1 per nm² at 1.84–2.16 Å, Pt–N 2.0 per nm² at 2.32 Å, Pt–Sc 6.1 per nm² at 2.64–3.26 Å, As–Sc 6.1 per nm² at 2.70–3.06 Å", "structure": {"cell_A": [[3.322, 4.934, 0.0], [-6.643, 4.934, 0.0], [0.0, 0.0, 60.48]], "symbols": "Sc N Al N N Al N Sc Sc N Al N N Al N Sc Sc N Al N N Al N Sc Sc N Al N N Al N Sc Sc N Al N N Al N Sc Sc N Al N N Al N Sc Sc N Al N N Al N Sc Sc N Al N N Al N Sc Sc N Al N N Al N Sc Sc N Al N N Al N Sc Sc N Al N N Al N Sc Sc N Al N N Al N Sc As Pt Pt As As As As Pt Pt As As As As Pt Pt As As As As Pt Pt As As As As Pt Pt As As As As Pt Pt As As As As Pt Pt As As As As Pt Pt As As As As Pt Pt As As As As Pt Pt As As As As Pt Pt As As As", "substrate_atoms": 96, "positions_from_the_learned_potential_A": [[-3.33, 4.9, 7.12], [-3.33, 7.8, 7.15], [-1.67, 7.37, 7.98], [-1.67, 5.45, 8.13], [-1.67, 7.9, 9.8], [-4.99, 4.84, 9.92], [-3.33, 5.24, 10.82], [-3.33, 7.41, 10.87], [-3.32, 4.94, 12.94], [-3.32, 7.71, 12.99], [-1.66, 7.31, 13.91], [-1.66, 5.43, 14.03], [-1.66, 7.9, 15.69], [-4.98, 4.84, 15.8], [-3.32, 5.24, 16.73], [-3.32, 7.4, 16.78], [-3.32, 4.94, 18.85], [-3.32, 7.71, 18.9], [-1.66, 7.31, 19.83], [-1.66, 5.43, 19.95], [-1.66, 7.9, 21.6], [-4.98, 4.84, 21.72], [-3.32, 5.24, 22.65], [-3.32, 7.4, 22.7], [-3.33, 4.93, 24.74], [-3.33, 7.71, 24.82], [-1.68, 7.31, 25.73], [-1.67, 5.43, 25.83], [-1.71, 7.86, 27.54], [-5.0, 4.79, 27.58], [-3.34, 5.14, 28.53], [-3.37, 7.25, 28.6], [-3.33, 9.84, 7.12], [-0.01, 2.86, 7.15], [-4.99, 7.37, 7.98], [-4.99, 5.45, 8.13], [1.66, 2.97, 9.8], [1.66, 4.84, 9.92], [-0.0, 0.31, 10.82], [-0.0, 2.47, 10.87], [-0.0, 0.0, 12.94], [-0.0, 2.77, 12.99], [-4.98, 7.31, 13.91], [-4.98, 5.43, 14.03], [1.66, 2.96, 15.69], [1.66, 4.84, 15.8], [-0.0, 0.31, 16.73], [-0.0, 2.47, 16.78], [-0.0, 0.0, 18.85], [-0.0, 2.77, 18.9], [-4.98, 7.31, 19.83], [-4.98, 5.43, 19.95], [1.66, 2.96, 21.6], [1.66, 4.84, 21.72], [-0.0, 0.31, 22.65], [-0.0, 2.47, 22.7], [-6.64, 4.94, 24.74], [0.01, 2.78, 24.82], [-4.99, 7.32, 25.75], [-4.98, 5.44, 25.86], [1.68, 3.02, 27.51], [1.69, 4.9, 27.57], [0.05, 0.51, 28.4], [0.04, 2.84, 28.75], [-0.01, 4.9, 7.12], [-3.33, 2.86, 7.15], [-1.67, 2.43, 7.98], [1.65, 5.45, 8.13], [-1.67, 2.97, 9.8], [-1.67, 4.84, 9.92], [-0.0, 5.24, 10.82], [-3.33, 2.47, 10.87], [-0.0, 4.94, 12.94], [-3.32, 2.77, 12.99], [-1.66, 2.38, 13.91], [1.66, 5.43, 14.03], [-1.66, 2.96, 15.69], [-1.66, 4.84, 15.8], [-0.0, 5.24, 16.73], [-3.32, 2.47, 16.78], [-0.0, 4.94, 18.85], [-3.32, 2.77, 18.9], [-1.66, 2.38, 19.83], [1.66, 5.43, 19.95], [-1.66, 2.96, 21.6], [-1.66, 4.84, 21.72], [-0.0, 5.24, 22.65], [-3.32, 2.47, 22.7], [-0.0, 4.94, 24.74], [-3.33, 2.78, 24.83], [-1.65, 2.39, 25.72], [1.66, 5.45, 25.82], [-1.63, 2.94, 27.51], [-1.67, 4.82, 27.57], [-0.03, 5.19, 28.52], [0.01, 7.39, 28.58], [-1.3, 3.25, 53.36], [-4.03, 8.14, 52.19], [-0.63, 5.32, 52.21], [-5.34, 4.49, 52.52], [0.52, 1.91, 52.25], [-2.77, 2.48, 51.51], [-2.75, 6.21, 51.37], [-0.75, 1.88, 50.09], [-4.06, 4.36, 50.31], [-0.25, 4.29, 50.08], [2.12, 4.4, 50.17], [-1.99, 7.36, 49.31], [-5.29, 6.12, 49.03], [-0.76, 5.6, 48.03], [-4.04, 8.04, 48.06], [-2.03, 2.0, 48.02], [-2.84, 4.26, 48.07], [-6.12, 5.01, 47.07], [0.52, 3.79, 46.89], [-4.05, 4.34, 45.9], [-0.73, 1.88, 45.9], [-3.58, 6.81, 45.9], [-1.21, 6.82, 45.89], [1.34, 4.9, 44.91], [-1.99, 3.67, 44.73], [-4.05, 8.05, 43.74], [-0.73, 5.58, 43.75], [-5.31, 4.46, 43.75], [0.53, 1.77, 43.74], [-2.8, 2.55, 42.76], [-2.8, 6.26, 42.58], [-0.73, 1.88, 41.59], [-4.05, 4.35, 41.6], [-0.26, 4.34, 41.6], [2.12, 4.35, 41.59], [-1.99, 7.37, 40.61], [-5.31, 6.14, 40.43], [-0.73, 5.58, 39.44], [-4.05, 8.04, 39.44], [-1.99, 1.99, 39.45], [-2.79, 4.24, 39.44], [-6.12, 5.01, 38.46], [0.52, 3.79, 38.28], [-4.05, 4.34, 37.29], [-0.73, 1.88, 37.29], [-3.58, 6.81, 37.29], [-1.21, 6.82, 37.29], [1.34, 4.9, 36.3], [-1.99, 3.67, 36.12], [-4.04, 8.04, 35.16], [-0.75, 5.59, 35.13], [-5.28, 4.44, 35.12], [0.55, 1.77, 35.16], [-2.82, 2.57, 34.17], [-2.78, 6.24, 33.91], [-0.75, 1.89, 33.08], [-4.04, 4.34, 32.9], [-0.31, 4.38, 32.93], [2.06, 4.36, 33.12], [-1.94, 7.34, 31.89], [-5.34, 6.12, 31.82], [-0.65, 5.56, 30.69], [-4.18, 7.99, 31.0], [-1.85, 1.85, 30.9], [-2.82, 4.45, 30.43], [-0.18, 0.2, 30.18]], "relaxed_positions_A": [[-3.33, 4.9, 7.12], [-3.33, 7.8, 7.15], [-1.67, 7.37, 7.98], [-1.67, 5.45, 8.13], [-1.67, 7.9, 9.8], [-4.99, 4.84, 9.92], [-3.33, 5.24, 10.82], [-3.33, 7.41, 10.87], [-3.32, 4.94, 12.94], [-3.32, 7.71, 12.99], [-1.66, 7.31, 13.91], [-1.66, 5.43, 14.03], [-1.66, 7.9, 15.69], [-4.98, 4.84, 15.8], [-3.32, 5.24, 16.73], [-3.32, 7.4, 16.78], [-3.32, 4.94, 18.85], [-3.32, 7.71, 18.9], [-1.66, 7.31, 19.83], [-1.66, 5.43, 19.95], [-1.66, 7.9, 21.6], [-4.98, 4.84, 21.72], [-3.32, 5.24, 22.65], [-3.32, 7.4, 22.7], [-3.33, 4.94, 24.76], [-3.32, 7.72, 24.81], [-1.66, 7.31, 25.75], [-1.67, 5.43, 25.83], [-1.69, 7.86, 27.54], [-4.98, 4.8, 27.6], [-3.33, 5.18, 28.51], [-3.36, 7.26, 28.61], [-3.33, 9.84, 7.12], [-0.01, 2.86, 7.15], [-4.99, 7.37, 7.98], [-4.99, 5.45, 8.13], [1.66, 2.97, 9.8], [1.66, 4.84, 9.92], [-0.0, 0.31, 10.82], [-0.0, 2.47, 10.87], [0.0, 0.0, 12.94], [0.0, 2.77, 12.99], [-4.98, 7.31, 13.91], [-4.98, 5.43, 14.03], [1.66, 2.96, 15.69], [1.66, 4.84, 15.8], [0.0, 0.31, 16.73], [0.0, 2.47, 16.78], [0.0, 0.0, 18.85], [0.0, 2.77, 18.9], [-4.98, 7.31, 19.83], [-4.98, 5.43, 19.95], [1.66, 2.96, 21.6], [1.66, 4.84, 21.72], [0.0, 0.31, 22.65], [0.0, 2.47, 22.7], [-6.64, 4.94, 24.76], [0.01, 2.79, 24.8], [-4.99, 7.32, 25.76], [-4.98, 5.43, 25.86], [1.68, 3.02, 27.51], [1.68, 4.9, 27.59], [0.05, 0.51, 28.4], [0.05, 2.83, 28.76], [-0.01, 4.9, 7.12], [-3.33, 2.86, 7.15], [-1.67, 2.43, 7.98], [1.65, 5.45, 8.13], [-1.67, 2.97, 9.8], [-1.67, 4.84, 9.92], [-0.0, 5.24, 10.82], [-3.33, 2.47, 10.87], [0.0, 4.94, 12.94], [-3.32, 2.77, 12.99], [-1.66, 2.38, 13.91], [1.66, 5.43, 14.03], [-1.66, 2.96, 15.69], [-1.66, 4.84, 15.8], [0.0, 5.24, 16.73], [-3.32, 2.47, 16.78], [0.0, 4.94, 18.85], [-3.32, 2.77, 18.9], [-1.66, 2.38, 19.83], [1.66, 5.43, 19.95], [-1.66, 2.96, 21.6], [-1.66, 4.84, 21.72], [0.0, 5.24, 22.65], [-3.32, 2.47, 22.7], [0.0, 4.94, 24.76], [-3.32, 2.78, 24.82], [-1.64, 2.39, 25.74], [1.67, 5.45, 25.82], [-1.62, 2.94, 27.52], [-1.67, 4.83, 27.59], [-0.03, 5.2, 28.51], [0.03, 7.4, 28.62], [-1.31, 3.2, 53.4], [-4.04, 8.09, 52.23], [-0.64, 5.27, 52.25], [-5.35, 4.44, 52.56], [0.51, 1.86, 52.29], [-2.78, 2.43, 51.55], [-2.76, 6.16, 51.41], [-0.76, 1.82, 50.13], [-4.07, 4.31, 50.35], [-0.26, 4.24, 50.12], [2.11, 4.35, 50.21], [-2.0, 7.31, 49.35], [-5.3, 6.07, 49.07], [-0.77, 5.55, 48.07], [-4.05, 7.99, 48.1], [-2.04, 1.95, 48.06], [-2.85, 4.21, 48.11], [-6.13, 4.96, 47.11], [0.51, 3.74, 46.93], [-4.06, 4.29, 45.94], [-0.74, 1.83, 45.94], [-3.59, 6.76, 45.94], [-1.22, 6.77, 45.94], [1.33, 4.85, 44.95], [-1.99, 3.62, 44.77], [-4.06, 8.0, 43.78], [-0.74, 5.53, 43.79], [-5.32, 4.41, 43.79], [0.52, 1.72, 43.78], [-2.81, 2.5, 42.8], [-2.81, 6.21, 42.62], [-0.74, 1.83, 41.63], [-4.06, 4.3, 41.64], [-0.27, 4.29, 41.64], [2.11, 4.3, 41.63], [-1.99, 7.32, 40.65], [-5.32, 6.09, 40.47], [-0.74, 5.53, 39.48], [-4.06, 7.99, 39.48], [-2.0, 1.94, 39.49], [-2.8, 4.19, 39.48], [-6.13, 4.96, 38.5], [0.51, 3.74, 38.32], [-4.06, 4.29, 37.33], [-0.74, 1.83, 37.33], [-3.59, 6.76, 37.33], [-1.22, 6.77, 37.33], [1.33, 4.85, 36.34], [-1.99, 3.62, 36.16], [-4.05, 8.0, 35.21], [-0.76, 5.53, 35.17], [-5.29, 4.39, 35.17], [0.53, 1.73, 35.19], [-2.84, 2.51, 34.2], [-2.79, 6.21, 33.94], [-0.76, 1.82, 33.11], [-4.06, 4.29, 32.96], [-0.3, 4.31, 32.97], [2.09, 4.3, 33.15], [-1.95, 7.31, 31.89], [-5.36, 6.05, 31.84], [-0.65, 5.44, 30.73], [-4.23, 7.93, 31.01], [-1.84, 1.74, 30.91], [-2.87, 4.39, 30.47], [-0.2, 0.12, 30.19]], "largest_force_eV_per_A": 0.039}, "notes_on_the_results": {"warnings": ["Alone, the slab of PtAs₂ has states deep in its gap, as a face that isn't fully reconstructed does. Its bare levels, the dipole and the work may therefore be far from a real surface's, and so may the line-up where the crystals hardly bond.", "The joined cell has next to no gap in r²SCAN, so the offsets depend on how the states there are filled.", "The comparison with measurements had no search of the whole zone, and took every spin–orbit shift from r²SCAN, so it doesn't test how the edges of PtAs₂ are found here."]}, "run_times": ["structure search with the learned potential PET-MAD and D3 (162 atoms): 279 s on 16 vCPUs (Intel Xeon).", "r²SCAN+rVV10 potentials and edges of a bulk crystal in our DFT code, 2 runs (8 to 12 atoms): 4 to 6 s each on 16 vCPUs (AMD EPYC).", "HSE06 band edges of a bulk crystal in our DFT code, 2 runs (8 to 12 atoms): 5 to 10 s each on 16 vCPUs (AMD EPYC).", "r²SCAN+rVV10 relaxation of a slab in our DFT code, 3 runs (66 to 162 atoms): 84 to 1,114 s each on 16 vCPUs (AMD EPYC, Intel Xeon).", "r²SCAN+rVV10 single point of a slab in our DFT code, 3 runs (66 to 162 atoms): 44 to 491 s each on 16 vCPUs (AMD EPYC, Intel Xeon).", "HSE06 band edges of ScAlN₂, at listed points and over the zone, in our DFT code (8 atoms): 7 s on 16 vCPUs (Intel Xeon).", "HSE06 band edges of PtAs₂, at listed points and over the zone, in our DFT code (12 atoms): 17 s on 16 vCPUs (AMD EPYC)."]}